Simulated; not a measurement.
{"material": "amorphous Ge₃₂Se₆₈", "family": "chalcogenide glasses", "design": {"Ge": 32, "As": 0, "Sb": 0, "Si": 0, "Ga": 0, "chalcogens": {"Se": 100}}, "nominal_atomic_percent": {"Ge": 32, "Se": 68.0}, "method": "One small cell of this glass, which a learned potential quenched from the melt. r²SCAN-D3 in the DFT code relaxed the atoms without spin, in a cell whose volume the potential had set, and HSE06 was run on the result. A gap lies between a cell's highest filled and lowest empty levels at Γ. The gap without tail states leaves about four orbitals per hundred atoms out of each band. The formation energy is from the elements' crystals, with no correction. The quench is many orders of magnitude faster than any real melt's, and the glass has no hydrogen or pores, so a deposited film may be denser or lighter. This composition may crystallise or unmix when it is really melted. In tests r²SCAN-D3 lowered the potential's resting cells by 20 to 75 meV/atom, so the potential's structures are approximate.", "check_against_measurements": "None of these values has been checked against measurements.", "atoms_in_the_cell": {"Ge": 26, "Se": 55}, "shows_crystalline_order": false, "formation_energy_ev_per_atom": -0.175, "r2scan_gap_ev": 0.86, "r2scan_gap_without_tail_states_ev": 1.715, "hse06_gap_ev": 1.335, "hse06_gap_without_tail_states_ev": 2.262, "relaxation": {"converged": true, "steps": 25, "energy_change_ev": -3.22, "largest_force_left_ev_per_angstrom": 0.057}, "structure_from_the_learned_potential": {"cubic_cell_side_angstrom": 13.86, "positions_angstrom": {"Ge": [[11.603, 11.542, 8.22], [7.323, 0.915, 13.075], [11.502, 11.978, 11.744], [9.52, 12.315, 0.915], [0.8, 10.915, 10.246], [3.413, 11.161, 4.826], [12.156, 4.198, 3.431], [8.579, 3.891, 11.435], [9.141, 10.34, 6.772], [3.849, 2.522, 9.283], [1.047, 5.571, 12.811], [0.718, 4.128, 9.069], [5.743, 10.115, 0.792], [1.959, 9.608, 1.945], [9.472, 4.296, 6.14], [5.55, 12.446, 11.976], [2.004, 8.959, 7.663], [8.21, 9.141, 2.635], [12.463, 6.181, 6.817], [11.599, 5.458, 10.983], [13.095, 12.091, 1.154], [6.836, 3.195, 8.346], [12.431, 2.319, 6.63], [10.479, 7.539, 4.198], [5.52, 10.128, 6.936], [0.093, 1.073, 3.572]], "Se": [[10.304, 5.844, 7.718], [12.501, 8.043, 5.328], [2.734, 7.37, 1.644], [5.337, 4.475, 9.637], [5.591, 8.167, 8.266], [2.31, 9.123, 10.103], [5.952, 10.122, 12.285], [7.267, 11.578, 7.588], [6.383, 7.999, 1.65], [1.587, 3.811, 11.28], [9.729, 10.894, 12.906], [10.124, 2.03, 6.141], [11.204, 12.12, 2.59], [13.115, 5.786, 1.971], [13.477, 4.292, 5.517], [2.774, 7.245, 13.163], [5.275, 9.702, 4.615], [5.543, 1.29, 7.902], [10.852, 13.175, 9.78], [2.302, 3.337, 7.512], [7.517, 11.445, 2.145], [3.459, 11.378, 7.234], [4.108, 13.246, 3.803], [12.741, 13.474, 13.084], [0.815, 4.318, 0.985], [13.004, 6.863, 12.45], [1.411, 10.024, 4.242], [0.135, 6.453, 8.614], [3.63, 11.147, 1.238], [1.042, 13.204, 2.218], [7.478, 13.511, 11.075], [5.365, 13.736, 0.109], [8.434, 8.564, 5.131], [9.274, 0.8, 0.566], [12.714, 10.0, 11.232], [9.885, 5.095, 3.832], [7.962, 6.108, 10.707], [10.357, 8.389, 1.975], [6.795, 3.214, 12.845], [3.737, 7.198, 7.243], [7.13, 4.445, 6.325], [13.476, 0.357, 5.803], [3.807, 12.833, 10.372], [10.447, 9.468, 8.558], [2.058, 2.46, 3.658], [1.828, 12.588, 11.631], [13.796, 9.843, 0.69], [12.029, 2.037, 2.512], [10.613, 3.864, 12.609], [8.86, 2.583, 9.468], [3.238, 1.078, 5.176], [12.665, 2.67, 8.972], [9.893, 7.271, 11.291], [0.127, 11.699, 8.073], [10.717, 11.93, 6.028]]}}, "structure_relaxed_by_dft": {"cubic_cell_side_angstrom": 13.86, "positions_angstrom": {"Ge": [[11.291, 11.273, 8.078], [7.119, 0.813, 12.849], [11.258, 11.771, 11.559], [9.446, 12.302, 0.797], [0.561, 10.788, 10.099], [3.119, 11.611, 4.915], [12.585, 4.206, 3.543], [8.44, 3.747, 11.192], [8.748, 10.422, 6.641], [4.12, 2.503, 9.759], [1.217, 5.913, 13.05], [0.948, 4.432, 9.571], [5.72, 10.174, 1.003], [1.877, 9.971, 2.051], [9.76, 3.814, 5.907], [5.278, 12.354, 12.033], [1.808, 8.621, 7.61], [8.272, 9.186, 2.967], [12.766, 5.742, 6.731], [11.655, 5.083, 11.565], [13.119, 12.236, 0.861], [6.867, 3.035, 8.101], [12.667, 1.668, 6.903], [10.486, 7.382, 4.858], [5.225, 10.477, 6.921], [0.287, 1.07, 3.342]], "Se": [[10.601, 5.307, 7.571], [12.989, 7.398, 5.068], [2.787, 7.783, 1.912], [5.591, 4.606, 9.252], [5.507, 8.598, 8.31], [2.171, 9.117, 10.018], [5.788, 10.064, 12.531], [7.065, 11.922, 7.376], [6.512, 8.082, 1.776], [2.491, 5.136, 11.217], [9.543, 10.766, 12.894], [10.418, 1.605, 5.814], [11.247, 12.363, 2.355], [0.236, 5.808, 2.615], [13.706, 3.774, 5.691], [2.712, 7.758, 13.424], [4.88, 10.057, 4.606], [5.337, 1.273, 7.896], [10.569, 12.949, 9.626], [2.114, 3.006, 8.184], [7.562, 11.483, 2.242], [3.108, 11.559, 7.288], [4.292, 13.58, 4.206], [12.526, 13.383, 12.718], [1.373, 4.435, 1.013], [12.875, 6.699, 12.782], [1.064, 10.647, 4.156], [0.189, 6.524, 8.562], [3.731, 11.424, 1.527], [1.079, 13.568, 1.546], [7.158, 13.306, 10.927], [5.24, 13.746, 0.105], [7.674, 8.779, 5.247], [9.044, 0.719, 0.398], [12.499, 9.824, 11.129], [10.276, 4.929, 3.771], [8.081, 5.925, 10.337], [10.435, 8.513, 2.568], [6.57, 3.071, 12.5], [3.867, 7.254, 7.336], [7.422, 3.986, 5.957], [13.707, 13.818, 5.339], [3.638, 12.795, 10.375], [9.994, 9.286, 8.34], [2.188, 2.5, 3.436], [1.458, 12.715, 11.276], [0.121, 10.056, 0.439], [12.309, 2.215, 2.355], [10.21, 3.64, 12.761], [8.84, 2.346, 9.319], [3.401, 1.579, 5.254], [12.848, 3.4, 10.388], [10.308, 6.826, 10.732], [13.631, 11.289, 7.864], [10.532, 11.798, 5.869]]}}, "run_times": ["a learned potential's quench at 0.5 K/ps in LAMMPS, 4 melts to a run, 4 runs (400 atoms): 5,728 to 5,819 s each on 4 vCPUs (AMD EPYC).", "a learned potential's quench of 6 small cells in LAMMPS (81 atoms): 313 s on 4 vCPUs (AMD EPYC).", "r²SCAN-D3 relaxation, 6 runs (79 to 81 atoms): 140 to 628 s each on 16 vCPUs (AMD EPYC).", "r²SCAN-D3 single point, 6 runs (79 to 81 atoms): 11 to 25 s each on 16 vCPUs (AMD EPYC, Intel Xeon).", "HSE06 single point, 6 runs (79 to 81 atoms): 33 to 54 s each on 16 vCPUs (AMD EPYC, Intel Xeon)."]}